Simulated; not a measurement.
{"material": "P6₂22 TaGe₂(10-10) on F-43m AlP(110)", "family": "metals on semiconductors and insulators", "design": {"substrate": "AlP", "film": "TaGe2", "fit": 1}, "method": "One abrupt interface between two stoichiometric slabs in vacuum, at 0 K, with the film strained to the substrate. Indices are on the axes of each space group's standard setting. Each crystal was relaxed beforehand in r²SCAN+rVV10 in VASP. The learned potential PET-MAD ranked its faces and endings, and with D3 chose the arrangement, and but for magnetic metals and some other magnets set the film's thinning and inner displacements and each slab's far face, which DFT holds as they are. r²SCAN+rVV10 in our DFT code (PAW, 480 eV, dipole correction) relaxed up to 6 Å on each side of the interface, and the same atoms of each slab alone, for up to three pairs of endings. The values are those of the pair with the highest work of separation less the cost of its two cuts, which is the potential's less what the bare slabs gain in DFT. Band edges are those of the unstrained bulk crystals in HSE06, plus any spin–orbit shift from r²SCAN in VASP, lined up by the atoms' potentials in each slab's middle, and followed to the interface along any field there.", "check_against_measurements": {"summary": "The barriers were compared with published measurements on 249 pairs, whatever face was measured and with a pair's two barriers related by its measured gap, and were 0.45 eV off for electrons and 0.53 for holes (root mean square), with the largest misses on wide gaps. Their differences between two substrates under one metal beat predicting none, though for electrons only narrowly without the gaps of over 5 eV, but those between two metals on one substrate didn't: they were 0.44 eV off against 0.38, though 70% of those measured at 0.2 eV or more had the right sign. The works were compared with those of 62 pairs, mostly from liquid drops on ceramics or glass and then raised by 28% (the median by which the solid metals' calculated surface energies exceed their liquids' measured surface tensions), and were 0.76 J/m² too high on average, most of all on nitrides, SiC and diamond, and their differences were worse than predicting none (1.04 against 0.54 J/m²). The dipole is unchecked. Where two metals' barriers were calculated to differ by 0.65 eV or more, the measured difference was typically a third of that, so a ranking of metals is the calculation's, and may not hold in real contacts. The 25 electron barriers that were calculated at 0.6 eV or less, with 1.5 eV or more for holes, were 0.5 eV too low on average. About a fifth of the library was added after this comparison: most of its magnets, ordered alloys and semimetals, every crystal of over 24 atoms, and those with Pr, Nd or a noble gas. Eleven electron barriers with those metals, seven of them Cr's, were then 0.77 eV off, or 0.43 without Cr on BN, which was 2.2 eV too low. Three more were stopped unfinished.", "properties": {"electron barrier": {"bar": "missed, with an error in a change of substrate of 0.63 eV, against a bar of 0.40 and 1.31 for predicting no change", "least_change_taken_as_resolved": "0.65 eV"}, "hole barrier": {"bar": "missed, with an error in a change of substrate of 0.80 eV, against a bar of 0.40 and 1.71 for predicting no change", "least_change_taken_as_resolved": "0.8 eV"}}, "failed": {"a barrier's change between two metals on one substrate": "an error of 0.44 eV, against a bar of 0.40 and 0.38 for predicting no change", "work of separation": "an error in a change of 1.04 J/m², against a bar of 0.45 and 0.54 for predicting no change"}}, "known_limit": "Against measurements of liquid metals on crystals with a gap, this method's works of separation did worse than predicting no change. They are those of ideal, clean faces, and can be many times the measured ones, above all on diamond, SiC and nitrides. Our DFT code often warns that a k-mesh, which is shifted off Γ, lacks the crystal's symmetry. For 107 bulk crystals with that warning, the HSE06 gaps were within 0.1 eV of VASP's. Its effect on the slabs is untested.", "warnings": ["Nothing tests how far the two crystals would react in time, or whether this interface could be grown. Other faces, endings or oxygen contents can give very different values."], "substrate": {"formula": "AlP", "space_group": "F-43m", "lattice_lengths_A": [5.464, 5.464, 5.464], "face": "(110)", "cells_in_the_ending": 1, "outer_planes_before_relaxing": "AlP, AlP at 1.9 Å", "on_the_relaxed_bare_face": "each element's outermost atom lies at a depth of 0.0 Å for P and 0.6 Å for Al", "hse06_gap_eV": 2.27, "r2scan_rvv10_gap_without_spin_orbit_coupling_eV": 1.86, "spin_orbit_coupling_included": false, "bare_ionisation_energy_eV": 6.28, "bare_electron_affinity_eV": 4.02}, "film": {"formula": "TaGe2", "space_group": "P6_222", "lattice_lengths_A": [4.948, 4.948, 6.731], "face": "(10-10)", "cells_in_the_ending": 1, "outer_planes_before_relaxing": "Ta, Ge₂ at 0.7 Å, Ge at 1.4 Å, Ta₂ at 2.1 Å", "on_the_relaxed_bare_face": "each element's outermost atom lies at a depth of 0.0 Å for Ta and 0.1 Å for Ge", "note": "The lattice lengths are the unstrained crystal's, and the bare levels the strained film's.", "bare_work_function_eV": 4.02}, "fit": "2 cells of TaGe₂(10-10) on 3 of AlP(110), with [0001] along [1-1-2], in 63.3 Å² and 114 atoms; the film is strained by −0.6% and −4.4% in the plane and +1.3% along its normal", "values": {"electron_barrier_eV": 0.7, "hole_barrier_eV": 1.57, "work_of_separation_J_per_m2": 1.81, "shortest_distance_across_A": 2.39, "interface_dipole_eV": -0.7}, "standard_errors": {}, "definitions": {"electron_barrier_eV": "The substrate's conduction edge less the Fermi level.", "hole_barrier_eV": "The Fermi level less the substrate's valence edge.", "work_of_separation_J_per_m2": "The energy to part the interface into two relaxed slabs, with the film still strained.", "shortest_distance_across_A": "The shortest distance between an atom of the substrate and one of the film.", "interface_dipole_eV": "How far joining raises the film's levels against the substrate's, from where a common vacuum level puts them."}, "search": ["the learned potential PET-MAD, with D3's dispersion, relaxed 32 placings of 2 pairs of endings, and has a work of separation of 1.89 J/m² for this one", "AlP ends, before relaxing and in one cell of its face, in AlP, AlP at 1.9 Å", "TaGe₂ ends, before relaxing and in one cell of its face, in Ta, Ge₂ at 0.7 Å, Ge at 1.4 Å, Ta₂ at 2.1 Å", "TaGe₂ is chiral, and the search may have laid it in either hand"], "other_endings": ["in the same DFT with TaGe₂ ending in Ge₂, Ge at 0.7 Å, Ta₂ at 1.4 Å, Ge at 2.2 Å, which ranks 0.63 J/m² behind: electron barrier 0.85 eV, hole barrier 1.42 eV, dipole −0.12 eV and work of separation 1.18 J/m², with a bare work function of 4.75 eV for TaGe₂ and Ge–P nearest across (its joined cell's furthest atom, of Ge, moved 0.41 Å)"], "bonding": "shortest distance across 2.39 Å (Ta–P, the film's atom first); contacts within 1.17 times their covalent radii and 0.7 Å of both atoms' shortest: Ta–P 3.2 per nm² at 2.39–2.53 Å, Ge–P 1.6 per nm² at 2.56 Å, Ge–Al 4.7 per nm² at 2.58–2.64 Å, Ta–Al 3.2 per nm² at 2.98–2.99 Å", "structure": {"cell_A": [[3.863, 5.464, 0.0], [-7.727, 5.464, 0.0], [0.0, 0.0, 44.8]], "symbols": "Al P Al P Al P Al P Al P Al P Al P Al P Al P Al P Al P Al P Al P Al P Al P Al P Al P Al P Al P Al P Al P Al P Al P Al P Al P Al P Al P Al P Al P Al P Ge Ge Ge Ta Ta Ge Ge Ge Ta Ge Ge Ge Ta Ta Ge Ge Ge Ta Ge Ge Ge Ta Ta Ge Ge Ge Ta Ge Ge Ge Ta Ta Ge Ge Ge Ta Ge Ge Ge Ta Ta Ge Ge Ge Ta Ge Ge Ge Ta Ta Ge Ge Ge Ta", "substrate_atoms": 60, "positions_from_the_learned_potential_A": [[-1.94, 7.79, 7.17], [-3.87, 6.69, 6.57], [-3.86, 5.47, 8.59], [-1.93, 9.56, 8.68], [-1.93, 8.18, 10.62], [-3.86, 6.81, 10.58], [-3.86, 5.46, 12.53], [-5.8, 4.1, 12.53], [-1.93, 8.2, 14.46], [-3.86, 6.83, 14.46], [-3.86, 5.46, 16.39], [-5.8, 4.1, 16.39], [-1.93, 8.2, 18.32], [-3.86, 6.83, 18.32], [-3.86, 5.48, 20.25], [-5.79, 4.13, 20.21], [-1.93, 8.17, 22.05], [-3.87, 6.86, 22.2], [-3.72, 5.4, 24.02], [-5.75, 4.1, 23.92], [-5.8, 7.79, 7.17], [-0.0, 1.22, 6.57], [-0.0, 0.0, 8.59], [1.93, 4.1, 8.68], [-5.79, 8.18, 10.62], [0.0, 1.34, 10.58], [0.0, 0.0, 12.53], [1.93, 4.1, 12.53], [1.93, 2.73, 14.46], [0.0, 1.37, 14.46], [0.0, 0.0, 16.39], [1.93, 4.1, 16.39], [1.93, 2.73, 18.32], [-0.0, 1.37, 18.32], [3.85, 5.46, 20.26], [1.93, 4.07, 20.29], [1.89, 2.74, 22.26], [-0.0, 1.33, 22.22], [3.78, 5.52, 24.25], [1.86, 4.09, 24.22], [-1.94, 2.33, 7.17], [-0.0, 6.69, 6.57], [-0.0, 5.47, 8.59], [-1.93, 4.1, 8.68], [-1.93, 2.72, 10.62], [0.0, 6.81, 10.58], [-0.0, 5.46, 12.53], [-1.93, 4.1, 12.53], [-1.93, 2.73, 14.46], [0.0, 6.83, 14.46], [-0.0, 5.46, 16.39], [-1.93, 4.1, 16.39], [-1.93, 2.73, 18.32], [0.0, 6.83, 18.32], [0.01, 5.45, 20.23], [-1.93, 4.11, 20.24], [-1.9, 2.72, 22.13], [0.01, 6.86, 22.13], [-0.01, 5.51, 24.04], [-1.85, 3.99, 24.09], [-0.26, 6.77, 38.23], [0.66, 3.13, 38.22], [-1.73, 2.21, 37.52], [1.75, 5.21, 36.68], [-1.34, 4.68, 36.69], [-3.66, 3.58, 36.18], [0.55, 3.29, 35.33], [-0.14, 6.6, 35.33], [-1.72, 2.21, 34.54], [1.82, 5.15, 33.89], [-1.41, 4.73, 33.89], [-3.66, 3.57, 33.21], [-0.13, 6.52, 32.41], [0.54, 3.36, 32.42], [-1.72, 2.21, 31.65], [-1.38, 4.71, 30.94], [1.78, 5.17, 30.97], [-3.65, 3.58, 30.26], [-0.06, 6.56, 29.53], [0.52, 3.32, 29.5], [-1.66, 2.21, 28.83], [1.82, 5.17, 28.18], [-1.35, 4.76, 28.1], [-3.67, 3.59, 27.31], [0.69, 3.52, 26.42], [0.02, 6.45, 26.45], [-1.69, 2.47, 26.08], [-4.12, 9.5, 38.23], [-3.2, 5.86, 38.22], [-5.6, 4.94, 37.52], [-2.11, 7.94, 36.68], [-5.2, 7.41, 36.69], [0.21, 0.84, 36.18], [-3.32, 6.02, 35.33], [-4.0, 9.33, 35.33], [-5.59, 4.94, 34.54], [-2.05, 7.88, 33.89], [-5.27, 7.47, 33.89], [0.21, 0.84, 33.21], [-3.99, 9.25, 32.41], [-3.32, 6.1, 32.42], [-5.59, 4.94, 31.65], [-5.24, 7.44, 30.97], [-2.06, 7.9, 30.96], [0.2, 0.85, 30.35], [-3.98, 9.27, 29.54], [-3.36, 6.06, 29.52], [-5.65, 4.95, 28.9], [-2.05, 7.86, 28.14], [-5.29, 7.43, 28.15], [0.17, 0.89, 26.8], [-3.43, 6.17, 26.49], [-4.01, 9.1, 26.67], [-5.66, 4.81, 26.15]], "relaxed_positions_A": [[-1.94, 7.79, 7.17], [-3.87, 6.69, 6.57], [-3.86, 5.47, 8.59], [-1.93, 9.56, 8.68], [-1.93, 8.18, 10.62], [-3.86, 6.81, 10.58], [-3.86, 5.46, 12.53], [-5.8, 4.1, 12.53], [-1.93, 8.2, 14.46], [-3.86, 6.83, 14.46], [-3.86, 5.46, 16.39], [-5.8, 4.1, 16.39], [-1.93, 8.2, 18.32], [-3.86, 6.83, 18.32], [-3.86, 5.49, 20.28], [-5.79, 4.13, 20.21], [-1.93, 8.19, 22.07], [-3.86, 6.87, 22.23], [-3.72, 5.4, 24.07], [-5.73, 4.14, 23.93], [-5.8, 7.79, 7.17], [-0.0, 1.22, 6.57], [-0.0, 0.0, 8.59], [1.93, 4.1, 8.68], [-5.79, 8.18, 10.62], [0.0, 1.34, 10.58], [0.0, 0.0, 12.53], [1.93, 4.1, 12.53], [1.93, 2.73, 14.46], [0.0, 1.37, 14.46], [0.0, 0.0, 16.39], [1.93, 4.1, 16.39], [1.93, 2.73, 18.32], [0.0, 1.37, 18.32], [3.85, 5.47, 20.27], [1.93, 4.07, 20.29], [1.89, 2.75, 22.29], [-0.0, 1.33, 22.23], [3.8, 5.49, 24.23], [1.85, 4.12, 24.23], [-1.94, 2.33, 7.17], [-0.0, 6.69, 6.57], [-0.0, 5.47, 8.59], [-1.93, 4.1, 8.68], [-1.93, 2.72, 10.62], [0.0, 6.81, 10.58], [0.0, 5.46, 12.53], [-1.93, 4.1, 12.53], [-1.93, 2.73, 14.46], [0.0, 6.83, 14.46], [0.0, 5.46, 16.39], [-1.93, 4.1, 16.39], [-1.93, 2.73, 18.32], [0.0, 6.83, 18.32], [0.01, 5.45, 20.25], [-1.93, 4.12, 20.24], [-1.9, 2.73, 22.14], [0.0, 6.87, 22.14], [-0.01, 5.57, 24.08], [-1.83, 4.01, 24.1], [-0.26, 6.71, 38.31], [0.66, 3.07, 38.29], [-1.74, 2.15, 37.59], [1.75, 5.15, 36.75], [-1.34, 4.62, 36.76], [-3.66, 3.52, 36.25], [0.54, 3.23, 35.4], [-0.14, 6.54, 35.4], [-1.73, 2.15, 34.61], [1.81, 5.09, 33.96], [-1.41, 4.68, 33.96], [-3.66, 3.52, 33.28], [-0.13, 6.46, 32.48], [0.54, 3.31, 32.49], [-1.73, 2.15, 31.72], [-1.37, 4.66, 30.99], [1.78, 5.1, 31.0], [-3.66, 3.52, 30.31], [-0.05, 6.48, 29.59], [0.53, 3.26, 29.54], [-1.63, 2.15, 28.89], [1.8, 5.14, 28.22], [-1.33, 4.69, 28.1], [-3.68, 3.55, 27.37], [0.73, 3.53, 26.45], [0.04, 6.47, 26.52], [-1.69, 2.49, 26.11], [-4.13, 9.44, 38.31], [-3.21, 5.8, 38.29], [-5.6, 4.89, 37.59], [-2.12, 7.88, 36.75], [-5.21, 7.35, 36.76], [0.2, 0.79, 36.25], [-3.32, 5.96, 35.4], [-4.01, 9.27, 35.4], [-5.59, 4.88, 34.61], [-2.05, 7.82, 33.96], [-5.27, 7.41, 33.96], [0.2, 0.78, 33.28], [-3.99, 9.19, 32.48], [-3.33, 6.04, 32.49], [-5.59, 4.88, 31.72], [-5.23, 7.39, 31.0], [-2.07, 7.83, 31.0], [0.21, 0.79, 30.44], [-3.99, 9.22, 29.52], [-3.38, 6.01, 29.55], [-5.67, 4.89, 28.97], [-2.03, 7.79, 28.18], [-5.3, 7.34, 28.15], [0.14, 0.87, 26.73], [-3.46, 6.17, 26.52], [-3.97, 8.89, 26.58], [-5.68, 4.78, 26.23]], "largest_force_eV_per_A": 0.073}, "run_times": ["structure search with the learned potential PET-MAD and D3 (114 atoms): 329 s on 16 vCPUs (AMD EPYC).", "r²SCAN+rVV10 potentials and edges of a bulk crystal in our DFT code (2 atoms): 12 s on 16 vCPUs (AMD EPYC).", "HSE06 band edges of a bulk crystal in our DFT code (2 atoms): 4 s on 16 vCPUs (AMD EPYC).", "r²SCAN+rVV10 relaxation of a slab in our DFT code, 5 runs (54 to 114 atoms): 57 to 562 s each on 16 vCPUs (AMD EPYC, Intel Xeon).", "r²SCAN+rVV10 single point of a slab in our DFT code, 5 runs (54 to 114 atoms): 47 to 257 s each on 16 vCPUs (AMD EPYC, Intel Xeon)."]}